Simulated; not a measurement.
{"material": "Ia-3 Gd₂O₃(110) on Pnma Sb₂S₃(100)", "family": "junctions of semiconductors and insulators", "design": {"substrate": "Sb2S3", "film": "Gd2O3", "fit": 1}, "method": "One abrupt interface between two stoichiometric slabs in vacuum, at 0 K, with the film strained to the substrate. Indices are on the axes of each space group's standard setting. Each crystal was relaxed beforehand in r²SCAN+rVV10 in VASP. The learned potential PET-MAD ranked its faces and endings, and with D3 chose the arrangement, and but for magnetic metals and some other magnets set the film's thinning and inner displacements and each slab's far face, which DFT holds as they are. r²SCAN+rVV10 in our DFT code (PAW, 480 eV, dipole correction) relaxed up to 6 Å on each side of the interface, and the same atoms of each slab alone, for up to three pairs of endings. The values are those of the pair with the highest work of separation less the cost of its two cuts, which is the potential's less what the bare slabs gain in DFT. Band edges are those of the unstrained bulk crystals in HSE06, plus any spin–orbit shift from r²SCAN in VASP, lined up by the atoms' potentials in each slab's middle, and followed to the interface along any field there.", "check_against_measurements": {"summary": "The valence offsets were compared with published measurements on 103 pairs, whatever face was measured, and the conduction offsets on 40, many of them derived from measured gaps. They were 0.91 and 0.93 eV off (root mean square). Half of the valence offsets were within 0.38 eV, but 19 missed by over 1 eV, and the worst by 3.9 eV. Sorted afterwards, those with a face that is said to be made neutral by a partly filled plane, or with a warning of a field, did no better than predicting no change, and those with a gap of over 6 eV were about 1.2 eV off. The work and the dipole are unchecked. About a fifth of the library was added after this comparison: most of its magnets, ordered alloys and semimetals, every crystal of over 24 atoms, and those with Pr, Nd or a noble gas.", "properties": {"valence offset": {"bar": "missed, with a mean error in a change of 0.92 eV, against a bar of 0.35 and 1.76 for predicting no change", "least_change_taken_as_resolved": "0.95 eV"}, "conduction offset": {"bar": "missed, with a mean error in a change of 0.70 eV, against a bar of 0.35 and 1.42 for predicting no change", "least_change_taken_as_resolved": "0.95 eV"}}}, "known_limit": "Where our DFT code holds a lanthanide's 4f shell in the core, it uses pslibrary's PAW files with an added f projector. That projector was set by agreement with VASP, so a repeat in VASP isn't wholly independent.", "warnings": ["The 4f electrons of Gd are held in the core, as for a trivalent atom, by pslibrary's PAW files with an added f projector that was set by agreement with VASP.", "Only those faces of Gd₂O₃ that have small cells were tried, so it may have one of lower energy.", "Nothing tests how far the two crystals would react in time, or whether this interface could be grown. Other faces, endings or oxygen contents can give very different values."], "substrate": {"formula": "Sb2S3", "space_group": "Pnma", "lattice_lengths_A": [11.443, 3.839, 11.22], "face": "(100)", "cells_in_the_ending": 1, "outer_planes_before_relaxing": "S, SbS at 0.8 Å, SbS at 1.9 Å, SbS at 2.8 Å", "on_the_relaxed_bare_face": "each element's outermost atom lies at a depth of 0.0 Å for S and 0.7 Å for Sb", "hse06_gap_eV": 1.78, "r2scan_rvv10_gap_without_spin_orbit_coupling_eV": 1.47, "spin_orbit_coupling_included": true, "bare_ionisation_energy_eV": 5.79, "bare_electron_affinity_eV": 4.0}, "film": {"formula": "Gd2O3", "space_group": "Ia-3", "lattice_lengths_A": [10.717, 10.717, 10.717], "face": "(110)", "cells_in_the_ending": 1, "outer_planes_before_relaxing": "GdO₃, Gd₃O₂ at 0.4 Å, O at 0.6 Å, Gd₃O₃ at 2.1 Å", "on_the_relaxed_bare_face": "each element's outermost atom lies at a depth of 0.0 Å for O and 0.2 Å for Gd", "note": "The lattice lengths are the unstrained crystal's, and the bare levels the strained film's.", "hse06_gap_eV": 5.39, "r2scan_rvv10_gap_without_spin_orbit_coupling_eV": 4.34, "spin_orbit_coupling_included": true, "bare_ionisation_energy_eV": 6.0, "bare_electron_affinity_eV": 0.61}, "fit": "2 cells of Gd₂O₃(110) on 4 of Sb₂S₃(100), with [001] along [001], in 172.3 Å² and 360 atoms; the film is strained by +4.7% and +1.3% in the plane and −2.0% along its normal", "values": {"valence_offset_eV": -1.52, "conduction_offset_eV": 2.09, "work_of_separation_J_per_m2": 0.63, "shortest_distance_across_A": 2.01, "interface_dipole_eV": -1.31, "alignment": "straddling (type I), with the lower conduction edge in Sb₂S₃ and the higher valence edge in Sb₂S₃"}, "standard_errors": {"work_of_separation_J_per_m2": 0.01, "valence_offset_eV": 0.07, "conduction_offset_eV": 0.07, "interface_dipole_eV": 0.02}, "definitions": {"valence_offset_eV": "The film's valence edge less the substrate's.", "conduction_offset_eV": "The film's conduction edge less the substrate's.", "work_of_separation_J_per_m2": "The energy to part the interface into two relaxed slabs, with the film still strained.", "shortest_distance_across_A": "The shortest distance between an atom of the substrate and one of the film.", "interface_dipole_eV": "How far joining raises the film's levels against the substrate's, from where a common vacuum level puts them.", "standard_errors": "Rough allowances for tied endings, a field in a slab, charge in r²SCAN's bands or a semimetal's gap on the k-mesh. They aren't statistical, and leave out the method's own error."}, "search": ["the learned potential PET-MAD, with D3's dispersion, relaxed 32 placings of 2 pairs of endings, and has a work of separation of 0.65 J/m² for this one", "Sb₂S₃ ends, before relaxing and in one cell of its face, in S, SbS at 0.8 Å, SbS at 1.9 Å, SbS at 2.8 Å", "Gd₂O₃ ends, before relaxing and in one cell of its face, in GdO₃, Gd₃O₂ at 0.4 Å, O at 0.6 Å, Gd₃O₃ at 2.1 Å", "the potential has no spin, and was given Y in place of Gd"], "other_endings": ["in the same DFT with Gd₂O₃ ending in Gd₃O₃, GdO₃ at 0.4 Å, GdO₃ at 1.9 Å, Gd₃O₂ at 2.2 Å, which ranks 0.02 J/m² behind: valence offset −1.38 eV, conduction offset +2.22 eV, dipole −1.36 eV and work of separation 0.61 J/m², with a bare ionisation energy of 5.82 eV for Gd₂O₃ and O–Sb nearest across (its joined cell's furthest atom, of Sb, moved 1.16 Å)", "another pair of endings ties with the first, in this ranking or in the potential's alone, so its values could have come first"], "bonding": "shortest distance across 2.01 Å (O–Sb, the film's atom first); contacts within 1.17 times their covalent radii and 0.7 Å of both atoms' shortest: O–Sb 1.7 per nm² at 2.01–2.07 Å, Gd–S 7.0 per nm² at 2.89–3.42 Å, Gd–Sb 1.2 per nm² at 3.56–3.62 Å", "structure": {"cell_A": [[0.0, 11.22, 0.0], [-15.355, 0.0, 0.0], [0.0, 0.0, 53.76]], "symbols": "S Sb S S Sb Sb S S Sb S S Sb S S Sb Sb S S Sb S S Sb S S Sb Sb S S Sb S S Sb S S Sb Sb S S Sb S S Sb S S Sb Sb S S Sb S S Sb S S Sb Sb S S Sb S S Sb S S Sb Sb S S Sb S S Sb S S Sb Sb S S Sb S S Sb S S Sb Sb S S Sb S S Sb S S Sb Sb S S Sb S S Sb S S Sb Sb S S Sb S S Sb S S Sb Sb S S Sb S S Sb S S Sb Sb S S Sb S S Sb S S Sb Sb S S Sb S S Sb S S Sb Sb S S Sb S S Sb S S Sb Sb S S Sb S Gd O O O Gd Gd O O O Gd O Gd O O Gd Gd O O Gd O Gd O O O Gd Gd O O O Gd O Gd O O Gd Gd O O Gd O Gd O O O Gd Gd O O O Gd O Gd O O Gd Gd O O Gd O Gd O O O Gd Gd O O O Gd O Gd O O Gd Gd O O Gd O Gd O O O Gd Gd O O O Gd O Gd O O Gd Gd O O Gd O Gd O O O Gd Gd O O O Gd O Gd O O Gd Gd O O Gd O Gd O O O Gd Gd O O O Gd O Gd O O Gd Gd O O Gd O Gd O O O Gd Gd O O O Gd O Gd O O Gd Gd O O Gd O Gd O O O Gd Gd O O O Gd O Gd O O Gd Gd O O Gd O Gd O O O Gd Gd O O O Gd O Gd O O Gd Gd O O Gd O", "substrate_atoms": 160, "positions_from_the_learned_potential_A": [[-10.57, 2.08, 6.71], [-8.65, 0.43, 7.4], [-8.65, 4.95, 7.45], [-10.56, 9.77, 8.53], [-10.56, 3.83, 8.64], [-8.64, 7.6, 9.39], [-8.64, 1.31, 9.67], [-10.56, 6.25, 10.42], [-10.57, 10.8, 10.76], [-8.64, 9.02, 11.44], [-10.56, 3.47, 12.44], [-8.64, 5.22, 13.09], [-8.64, 0.68, 13.36], [-10.56, 6.98, 14.21], [-10.56, 1.95, 14.46], [-8.64, 9.27, 15.11], [-8.64, 4.24, 15.36], [-10.56, 10.54, 16.21], [-10.56, 6.0, 16.48], [-8.64, 7.75, 17.13], [-10.56, 2.14, 18.16], [-8.64, 0.39, 18.81], [-8.64, 4.93, 19.09], [-10.56, 9.85, 19.93], [-10.56, 3.66, 20.18], [-8.64, 7.56, 20.84], [-8.64, 1.37, 21.08], [-10.56, 6.29, 21.93], [-10.56, 10.83, 22.2], [-8.64, 9.08, 22.85], [-10.21, 3.54, 23.96], [-8.58, 5.26, 24.78], [-8.49, 0.64, 24.91], [-10.69, 7.1, 25.47], [-10.49, 2.12, 25.99], [-8.81, 9.52, 26.37], [-8.6, 4.46, 27.23], [-10.61, 10.77, 27.62], [-10.65, 6.42, 28.15], [-8.78, 7.95, 28.58], [-6.73, 2.08, 6.71], [-4.81, 0.43, 7.4], [-4.81, 4.95, 7.45], [-6.72, 9.77, 8.53], [-6.73, 3.83, 8.64], [-4.8, 7.6, 9.39], [-4.8, 1.31, 9.67], [-6.72, 6.25, 10.42], [-6.73, 10.8, 10.76], [-4.8, 9.02, 11.44], [-6.72, 3.47, 12.44], [-4.8, 5.22, 13.09], [-4.8, 0.68, 13.36], [-6.72, 6.98, 14.21], [-6.72, 1.95, 14.46], [-4.8, 9.27, 15.11], [-4.8, 4.24, 15.36], [-6.72, 10.54, 16.21], [-6.72, 6.0, 16.48], [-4.8, 7.75, 17.13], [-6.72, 2.14, 18.16], [-4.8, 0.39, 18.81], [-4.8, 4.93, 19.09], [-6.72, 9.85, 19.93], [-6.72, 3.66, 20.18], [-4.8, 7.56, 20.84], [-4.8, 1.37, 21.08], [-6.72, 6.29, 21.93], [-6.72, 10.83, 22.2], [-4.8, 9.08, 22.85], [-6.63, 3.52, 24.29], [-4.71, 4.9, 24.88], [-4.9, 0.48, 25.16], [-6.54, 7.17, 25.89], [-6.76, 1.51, 26.47], [-4.59, 9.07, 26.71], [-4.86, 4.26, 27.38], [-7.15, 10.55, 27.85], [-6.68, 6.15, 28.05], [-4.52, 7.65, 28.85], [-2.89, 2.08, 6.71], [-0.97, 0.43, 7.4], [-0.97, 4.95, 7.45], [-2.88, 9.77, 8.53], [-2.89, 3.83, 8.64], [-0.96, 7.6, 9.39], [-0.96, 1.31, 9.67], [-2.88, 6.25, 10.42], [-2.89, 10.8, 10.76], [-0.97, 9.02, 11.44], [-2.88, 3.47, 12.44], [-0.96, 5.22, 13.09], [-0.96, 0.68, 13.36], [-2.88, 6.98, 14.21], [-2.88, 1.95, 14.46], [-0.96, 9.27, 15.11], [-0.96, 4.24, 15.36], [-2.88, 10.54, 16.21], [-2.88, 6.0, 16.48], [-0.96, 7.75, 17.13], [-2.88, 2.14, 18.16], [-0.96, 0.39, 18.81], [-0.96, 4.93, 19.09], [-2.88, 9.85, 19.93], [-2.88, 3.66, 20.18], [-0.96, 7.56, 20.84], [-0.96, 1.37, 21.08], [-2.88, 6.29, 21.93], [-2.88, 10.83, 22.2], [-0.96, 9.08, 22.85], [-3.0, 3.24, 24.17], [-0.77, 5.25, 24.89], [-1.24, 0.47, 24.92], [-2.75, 7.98, 25.43], [-2.94, 1.73, 26.17], [-1.02, 9.52, 26.34], [-0.72, 4.11, 27.18], [-2.66, 10.52, 27.87], [-2.63, 6.07, 28.12], [-0.77, 7.73, 28.73], [-14.4, 2.08, 6.71], [-12.48, 0.43, 7.4], [-12.48, 4.95, 7.45], [-14.4, 9.77, 8.53], [-14.4, 3.83, 8.64], [-12.48, 7.6, 9.39], [-12.48, 1.31, 9.67], [-14.4, 6.25, 10.42], [-14.41, 10.8, 10.76], [-12.48, 9.02, 11.44], [-14.4, 3.47, 12.44], [-12.48, 5.22, 13.09], [-12.48, 0.68, 13.36], [-14.4, 6.98, 14.21], [-14.4, 1.95, 14.46], [-12.48, 9.27, 15.11], [-12.48, 4.24, 15.36], [-14.4, 10.54, 16.21], [-14.4, 6.0, 16.48], [-12.48, 7.75, 17.13], [-14.4, 2.14, 18.16], [-12.48, 0.39, 18.81], [-12.48, 4.93, 19.09], [-14.4, 9.85, 19.93], [-14.4, 3.66, 20.18], [-12.48, 7.56, 20.84], [-12.48, 1.37, 21.08], [-14.4, 6.29, 21.93], [-14.4, 10.83, 22.2], [-12.48, 9.08, 22.85], [-14.66, 3.52, 23.92], [-12.39, 5.55, 24.62], [-12.34, 0.94, 24.82], [-14.34, 7.0, 25.38], [-14.26, 2.33, 26.09], [-12.73, 10.05, 26.61], [-12.44, 3.98, 26.76], [-13.93, 0.13, 28.28], [-14.14, 6.36, 28.2], [-12.45, 8.2, 28.59], [-14.53, 1.63, 46.92], [-0.54, 6.36, 47.0], [-4.53, 0.09, 47.05], [-0.98, 2.93, 46.88], [-2.68, 1.37, 46.75], [-10.32, 1.28, 46.76], [-4.24, 2.87, 46.61], [-0.63, 0.14, 46.67], [-12.48, 0.65, 46.8], [-6.14, 1.57, 46.63], [-10.41, 3.03, 45.52], [-0.49, 4.53, 45.48], [-13.97, 3.01, 45.35], [-14.36, 8.99, 45.22], [-12.33, 10.11, 45.26], [-4.55, 10.13, 45.18], [-2.53, 5.63, 45.05], [-2.83, 0.38, 44.8], [-0.97, 10.09, 44.91], [-6.32, 0.36, 44.82], [-10.63, 1.73, 43.48], [-4.33, 2.99, 43.47], [-0.81, 3.41, 43.5], [-12.59, 0.4, 43.36], [-14.17, 2.07, 43.28], [-6.47, 2.13, 43.3], [-0.38, 0.39, 43.24], [-12.15, 3.35, 43.12], [-1.01, 8.58, 43.12], [-2.39, 1.77, 43.08], [-14.29, 6.01, 41.82], [-4.3, 4.53, 41.74], [-10.15, 0.47, 41.74], [-2.83, 0.07, 41.6], [-0.74, 4.55, 41.5], [-0.74, 10.16, 41.51], [-14.01, 9.02, 41.41], [-14.36, 3.02, 41.27], [-12.52, 4.57, 41.27], [-2.54, 3.08, 41.19], [-6.76, 1.74, 39.88], [-0.47, 0.49, 39.83], [-12.32, 0.08, 39.82], [-1.05, 8.7, 39.71], [-10.33, 1.39, 39.65], [-2.65, 1.37, 39.65], [-11.93, 3.1, 39.59], [-0.67, 5.71, 39.48], [-4.83, 0.51, 39.46], [-13.91, 1.73, 39.42], [-2.77, 3.09, 38.11], [-0.47, 10.17, 38.02], [-6.32, 3.02, 38.02], [-14.35, 3.41, 37.89], [-4.58, 10.16, 37.79], [-12.26, 10.16, 37.79], [-2.49, 0.08, 37.7], [-10.51, 0.46, 37.56], [-1.01, 4.53, 37.56], [-14.07, 0.39, 37.48], [-2.93, 1.75, 36.16], [-12.0, 2.98, 36.12], [-0.81, 8.99, 36.1], [-4.9, 0.38, 35.99], [-6.5, 2.09, 35.93], [-14.18, 2.11, 35.94], [-0.42, 6.0, 35.88], [-4.52, 3.4, 35.76], [-1.01, 2.99, 35.75], [-10.07, 1.74, 35.71], [-14.26, 0.38, 34.46], [-4.31, 10.14, 34.38], [-2.45, 0.41, 34.43], [-2.84, 5.7, 34.18], [-0.74, 10.16, 34.13], [-0.76, 4.57, 34.13], [-14.02, 3.44, 34.05], [-6.68, 3.08, 33.89], [-12.53, 10.19, 33.91], [-2.55, 8.64, 33.84], [-14.44, 1.75, 32.52], [-0.57, 6.08, 32.3], [-4.66, 0.21, 32.6], [-1.09, 3.15, 32.38], [-2.66, 1.43, 32.35], [-10.32, 1.28, 32.21], [-4.28, 3.15, 32.17], [-0.67, 0.2, 32.22], [-12.55, 0.54, 32.12], [-6.28, 1.75, 32.0], [-10.37, 3.14, 30.88], [-0.43, 4.49, 30.77], [-14.02, 3.17, 30.88], [-14.43, 9.28, 30.93], [-4.72, 4.48, 30.57], [-4.56, 10.31, 30.65], [-2.56, 5.2, 29.95], [-2.79, 0.49, 30.47], [-1.09, 10.21, 30.41], [-6.31, 0.38, 30.33], [-6.85, 7.24, 46.92], [-8.21, 0.75, 47.0], [-12.21, 5.7, 47.05], [-8.65, 8.54, 46.88], [-10.36, 6.98, 46.75], [-2.64, 6.89, 46.76], [-11.92, 8.48, 46.61], [-8.31, 5.75, 46.67], [-4.81, 6.26, 46.8], [-13.81, 7.18, 46.63], [-2.73, 8.64, 45.52], [-8.17, 10.14, 45.48], [-6.3, 8.62, 45.35], [-6.68, 3.38, 45.22], [-4.65, 4.5, 45.26], [-12.23, 4.52, 45.18], [-10.2, 0.02, 45.05], [-10.51, 5.99, 44.8], [-8.65, 4.48, 44.91], [-13.99, 5.97, 44.82], [-2.95, 7.34, 43.48], [-12.01, 8.6, 43.47], [-8.49, 9.02, 43.5], [-4.91, 6.01, 43.36], [-6.49, 7.68, 43.28], [-14.15, 7.74, 43.3], [-8.06, 6.0, 43.24], [-4.47, 8.96, 43.12], [-8.69, 2.97, 43.12], [-10.07, 7.38, 43.08], [-6.61, 0.4, 41.82], [-11.98, 10.14, 41.74], [-2.47, 6.08, 41.74], [-10.51, 5.68, 41.6], [-8.41, 10.16, 41.5], [-8.42, 4.55, 41.51], [-6.33, 3.41, 41.41], [-6.68, 8.63, 41.27], [-4.85, 10.18, 41.27], [-10.22, 8.69, 41.19], [-14.44, 7.35, 39.88], [-8.15, 6.1, 39.83], [-4.64, 5.69, 39.82], [-8.73, 3.09, 39.71], [-2.65, 7.0, 39.65], [-10.33, 6.98, 39.65], [-4.25, 8.71, 39.59], [-8.35, 0.1, 39.48], [-12.51, 6.12, 39.46], [-6.23, 7.34, 39.42], [-10.44, 8.7, 38.11], [-8.14, 4.56, 38.02], [-14.0, 8.63, 38.02], [-6.67, 9.02, 37.89], [-12.25, 4.55, 37.79], [-4.58, 4.55, 37.79], [-10.16, 5.69, 37.7], [-2.84, 6.07, 37.56], [-8.69, 10.14, 37.56], [-6.39, 6.0, 37.48], [-10.6, 7.36, 36.16], [-4.32, 8.59, 36.12], [-8.48, 3.38, 36.1], [-12.58, 5.99, 35.99], [-14.18, 7.7, 35.93], [-6.5, 7.72, 35.94], [-8.1, 0.39, 35.88], [-12.19, 9.01, 35.76], [-8.69, 8.6, 35.75], [-2.4, 7.35, 35.71], [-6.58, 6.02, 34.41], [-11.97, 4.52, 34.37], [-10.15, 6.09, 34.35], [-10.53, 0.07, 34.21], [-8.43, 4.54, 34.13], [-8.42, 10.15, 34.12], [-6.33, 9.04, 34.08], [-14.37, 8.6, 33.9], [-4.87, 4.6, 33.91], [-10.23, 3.1, 33.82], [-6.78, 7.44, 32.49], [-8.14, 0.51, 32.48], [-12.31, 5.69, 32.46], [-8.74, 8.64, 32.44], [-10.32, 7.05, 32.29], [-2.68, 7.09, 32.25], [-11.96, 8.68, 32.22], [-8.4, 5.69, 32.1], [-4.8, 6.08, 32.0], [-13.96, 7.49, 31.99], [-2.66, 8.91, 31.06], [-8.04, 10.24, 30.72], [-6.26, 8.89, 31.01], [-6.72, 3.57, 30.63], [-12.3, 10.23, 30.57], [-12.24, 4.41, 30.73], [-10.22, 10.88, 30.72], [-10.52, 5.92, 30.2], [-8.72, 4.4, 30.41], [-13.99, 5.86, 30.17]], "relaxed_positions_A": [[-10.57, 2.08, 6.71], [-8.65, 0.43, 7.4], [-8.65, 4.95, 7.45], [-10.56, 9.77, 8.53], [-10.56, 3.83, 8.64], [-8.64, 7.6, 9.39], [-8.64, 1.31, 9.67], [-10.56, 6.25, 10.42], [-10.57, 10.8, 10.76], [-8.64, 9.02, 11.44], [-10.56, 3.47, 12.44], [-8.64, 5.22, 13.09], [-8.64, 0.68, 13.36], [-10.56, 6.98, 14.21], [-10.56, 1.95, 14.46], [-8.64, 9.27, 15.11], [-8.64, 4.24, 15.36], [-10.56, 10.54, 16.21], [-10.56, 6.0, 16.48], [-8.64, 7.75, 17.13], [-10.56, 2.14, 18.16], [-8.64, 0.39, 18.81], [-8.64, 4.93, 19.09], [-10.56, 9.85, 19.93], [-10.56, 3.66, 20.18], [-8.64, 7.56, 20.84], [-8.64, 1.37, 21.08], [-10.56, 6.29, 21.93], [-10.56, 10.83, 22.2], [-8.64, 9.08, 22.85], [-10.23, 3.56, 23.93], [-8.65, 5.31, 24.75], [-8.52, 0.63, 24.85], [-10.7, 7.06, 25.46], [-10.46, 2.09, 25.94], [-8.82, 9.47, 26.45], [-8.57, 4.46, 27.18], [-10.64, 10.77, 27.63], [-10.68, 6.42, 28.18], [-8.82, 7.97, 28.61], [-6.73, 2.08, 6.71], [-4.81, 0.43, 7.4], [-4.81, 4.95, 7.45], [-6.72, 9.77, 8.53], [-6.73, 3.83, 8.64], [-4.8, 7.6, 9.39], [-4.8, 1.31, 9.67], [-6.72, 6.25, 10.42], [-6.73, 10.8, 10.76], [-4.8, 9.02, 11.44], [-6.72, 3.47, 12.44], [-4.8, 5.22, 13.09], [-4.8, 0.68, 13.36], [-6.72, 6.98, 14.21], [-6.72, 1.95, 14.46], [-4.8, 9.27, 15.11], [-4.8, 4.24, 15.36], [-6.72, 10.54, 16.21], [-6.72, 6.0, 16.48], [-4.8, 7.75, 17.13], [-6.72, 2.14, 18.16], [-4.8, 0.39, 18.81], [-4.8, 4.93, 19.09], [-6.72, 9.85, 19.93], [-6.72, 3.66, 20.18], [-4.8, 7.56, 20.84], [-4.8, 1.37, 21.08], [-6.72, 6.29, 21.93], [-6.72, 10.83, 22.2], [-4.8, 9.08, 22.85], [-6.66, 3.48, 24.25], [-4.76, 4.89, 24.82], [-4.91, 0.48, 25.09], [-6.56, 7.21, 25.88], [-6.77, 1.55, 26.34], [-4.59, 9.09, 26.7], [-4.88, 4.27, 27.32], [-7.16, 10.58, 27.83], [-6.66, 6.11, 28.0], [-4.49, 7.66, 28.84], [-2.89, 2.08, 6.71], [-0.97, 0.43, 7.4], [-0.97, 4.95, 7.45], [-2.88, 9.77, 8.53], [-2.89, 3.83, 8.64], [-0.96, 7.6, 9.39], [-0.96, 1.31, 9.67], [-2.88, 6.25, 10.42], [-2.89, 10.8, 10.76], [-0.97, 9.02, 11.44], [-2.88, 3.47, 12.44], [-0.96, 5.22, 13.09], [-0.96, 0.68, 13.36], [-2.88, 6.98, 14.21], [-2.88, 1.95, 14.46], [-0.96, 9.27, 15.11], [-0.96, 4.24, 15.36], [-2.88, 10.54, 16.21], [-2.88, 6.0, 16.48], [-0.96, 7.75, 17.13], [-2.88, 2.14, 18.16], [-0.96, 0.39, 18.81], [-0.96, 4.93, 19.09], [-2.88, 9.85, 19.93], [-2.88, 3.66, 20.18], [-0.96, 7.56, 20.84], [-0.96, 1.37, 21.08], [-2.88, 6.29, 21.93], [-2.88, 10.83, 22.2], [-0.96, 9.08, 22.85], [-3.01, 3.27, 24.12], [-0.79, 5.24, 24.85], [-1.24, 0.49, 24.89], [-2.77, 8.0, 25.4], [-2.97, 1.75, 26.11], [-1.04, 9.53, 26.29], [-0.77, 4.06, 27.12], [-2.65, 10.55, 27.84], [-2.62, 6.09, 28.07], [-0.78, 7.74, 28.72], [-14.4, 2.08, 6.71], [-12.48, 0.43, 7.4], [-12.48, 4.95, 7.45], [-14.4, 9.77, 8.53], [-14.4, 3.83, 8.64], [-12.48, 7.6, 9.39], [-12.48, 1.31, 9.67], [-14.4, 6.25, 10.42], [-14.41, 10.8, 10.76], [-12.48, 9.02, 11.44], [-14.4, 3.47, 12.44], [-12.48, 5.22, 13.09], [-12.48, 0.68, 13.36], [-14.4, 6.98, 14.21], [-14.4, 1.95, 14.46], [-12.48, 9.27, 15.11], [-12.48, 4.24, 15.36], [-14.4, 10.54, 16.21], [-14.4, 6.0, 16.48], [-12.48, 7.75, 17.13], [-14.4, 2.14, 18.16], [-12.48, 0.39, 18.81], [-12.48, 4.93, 19.09], [-14.4, 9.85, 19.93], [-14.4, 3.66, 20.18], [-12.48, 7.56, 20.84], [-12.48, 1.37, 21.08], [-14.4, 6.29, 21.93], [-14.4, 10.83, 22.2], [-12.48, 9.08, 22.85], [-14.66, 3.52, 23.88], [-12.43, 5.5, 24.61], [-12.34, 0.91, 24.8], [-14.35, 6.96, 25.38], [-14.29, 2.33, 26.06], [-12.75, 10.07, 26.61], [-12.46, 3.97, 26.74], [-13.99, 0.13, 28.27], [-14.18, 6.33, 28.2], [-12.5, 8.17, 28.56], [-14.52, 1.63, 47.03], [-0.53, 6.36, 47.1], [-4.53, 0.09, 47.15], [-0.97, 2.92, 46.99], [-2.68, 1.37, 46.85], [-10.32, 1.28, 46.87], [-4.23, 2.86, 46.72], [-0.63, 0.14, 46.77], [-12.48, 0.65, 46.9], [-6.13, 1.57, 46.73], [-10.41, 3.03, 45.63], [-0.49, 4.53, 45.58], [-13.97, 3.01, 45.46], [-14.36, 8.99, 45.32], [-12.32, 10.11, 45.37], [-4.54, 10.12, 45.28], [-2.52, 5.63, 45.15], [-2.83, 0.38, 44.9], [-0.97, 10.09, 45.02], [-6.31, 0.36, 44.92], [-10.62, 1.73, 43.59], [-4.32, 2.99, 43.58], [-0.8, 3.41, 43.61], [-12.58, 0.4, 43.46], [-14.17, 2.07, 43.38], [-6.47, 2.12, 43.4], [-0.38, 0.39, 43.34], [-12.15, 3.35, 43.22], [-1.01, 8.58, 43.22], [-2.39, 1.77, 43.18], [-14.29, 6.01, 41.92], [-4.3, 4.53, 41.84], [-10.15, 0.47, 41.85], [-2.83, 0.07, 41.7], [-0.73, 4.55, 41.61], [-0.74, 10.16, 41.61], [-14.0, 9.02, 41.52], [-14.36, 3.01, 41.37], [-12.52, 4.57, 41.38], [-2.54, 3.08, 41.29], [-6.76, 1.74, 39.98], [-0.47, 0.49, 39.93], [-12.31, 0.08, 39.92], [-1.05, 8.7, 39.81], [-10.33, 1.39, 39.75], [-2.65, 1.37, 39.75], [-11.93, 3.1, 39.7], [-0.67, 5.71, 39.58], [-4.83, 0.51, 39.57], [-13.91, 1.73, 39.53], [-2.76, 3.09, 38.21], [-0.46, 10.17, 38.13], [-6.32, 3.02, 38.13], [-14.35, 3.41, 38.0], [-4.57, 10.15, 37.9], [-12.25, 10.16, 37.9], [-2.48, 0.08, 37.8], [-10.51, 0.46, 37.66], [-1.01, 4.53, 37.67], [-14.07, 0.39, 37.58], [-2.92, 1.75, 36.26], [-12.0, 2.98, 36.22], [-0.8, 8.99, 36.21], [-4.9, 0.38, 36.1], [-6.5, 2.09, 36.04], [-14.18, 2.11, 36.04], [-0.42, 6.0, 35.98], [-4.51, 3.4, 35.87], [-1.0, 2.99, 35.86], [-10.07, 1.74, 35.81], [-14.25, 0.37, 34.53], [-4.31, 10.14, 34.44], [-2.45, 0.4, 34.49], [-2.82, 5.71, 34.25], [-0.73, 10.14, 34.17], [-0.75, 4.58, 34.2], [-14.01, 3.45, 34.12], [-6.67, 3.07, 33.97], [-12.52, 10.17, 33.96], [-2.56, 8.64, 33.91], [-14.43, 1.75, 32.58], [-0.58, 6.08, 32.32], [-4.65, 0.19, 32.6], [-1.09, 3.16, 32.43], [-2.65, 1.44, 32.41], [-10.31, 1.29, 32.27], [-4.27, 3.18, 32.22], [-0.67, 0.2, 32.25], [-12.53, 0.55, 32.16], [-6.27, 1.75, 32.05], [-10.34, 3.15, 30.91], [-0.47, 4.47, 30.77], [-14.04, 3.14, 30.87], [-14.42, 9.31, 30.97], [-4.7, 4.49, 30.58], [-4.54, 10.32, 30.62], [-2.55, 5.2, 29.87], [-2.77, 0.57, 30.46], [-1.05, 10.27, 30.38], [-6.3, 0.41, 30.33], [-6.85, 7.24, 47.03], [-8.21, 0.75, 47.1], [-12.2, 5.7, 47.15], [-8.65, 8.53, 46.99], [-10.36, 6.98, 46.85], [-2.64, 6.89, 46.87], [-11.91, 8.47, 46.72], [-8.31, 5.75, 46.77], [-4.8, 6.26, 46.9], [-13.81, 7.18, 46.73], [-2.73, 8.64, 45.63], [-8.17, 10.14, 45.58], [-6.29, 8.62, 45.46], [-6.68, 3.38, 45.32], [-4.64, 4.5, 45.37], [-12.22, 4.51, 45.28], [-10.2, 0.02, 45.15], [-10.51, 5.99, 44.9], [-8.65, 4.48, 45.02], [-13.99, 5.97, 44.92], [-2.94, 7.34, 43.59], [-12.0, 8.6, 43.58], [-8.48, 9.02, 43.61], [-4.9, 6.01, 43.46], [-6.49, 7.68, 43.38], [-14.15, 7.73, 43.4], [-8.06, 6.0, 43.34], [-4.47, 8.96, 43.22], [-8.69, 2.97, 43.22], [-10.07, 7.38, 43.18], [-6.61, 0.4, 41.92], [-11.98, 10.14, 41.84], [-2.47, 6.08, 41.85], [-10.5, 5.68, 41.7], [-8.41, 10.16, 41.61], [-8.41, 4.55, 41.61], [-6.33, 3.41, 41.52], [-6.68, 8.62, 41.37], [-4.84, 10.18, 41.38], [-10.22, 8.69, 41.29], [-14.43, 7.35, 39.98], [-8.15, 6.1, 39.93], [-4.64, 5.69, 39.92], [-8.73, 3.09, 39.81], [-2.65, 7.0, 39.75], [-10.33, 6.98, 39.75], [-4.25, 8.71, 39.7], [-8.35, 0.1, 39.58], [-12.51, 6.12, 39.57], [-6.23, 7.34, 39.53], [-10.44, 8.7, 38.21], [-8.14, 4.56, 38.13], [-14.0, 8.63, 38.13], [-6.67, 9.02, 38.0], [-12.25, 4.54, 37.9], [-4.57, 4.55, 37.9], [-10.16, 5.69, 37.8], [-2.83, 6.07, 37.66], [-8.69, 10.14, 37.67], [-6.39, 6.0, 37.58], [-10.6, 7.36, 36.26], [-4.32, 8.59, 36.22], [-8.48, 3.38, 36.21], [-12.58, 5.99, 36.1], [-14.18, 7.7, 36.04], [-6.5, 7.72, 36.04], [-8.1, 0.39, 35.98], [-12.19, 9.01, 35.87], [-8.68, 8.6, 35.86], [-2.39, 7.35, 35.81], [-6.57, 6.01, 34.48], [-11.98, 4.53, 34.44], [-10.16, 6.11, 34.39], [-10.51, 0.06, 34.28], [-8.42, 4.54, 34.2], [-8.41, 10.15, 34.18], [-6.33, 9.03, 34.14], [-14.36, 8.56, 33.96], [-4.85, 4.6, 33.98], [-10.23, 3.1, 33.89], [-6.76, 7.43, 32.53], [-8.13, 0.5, 32.52], [-12.32, 5.68, 32.48], [-8.72, 8.65, 32.46], [-10.32, 7.05, 32.32], [-2.67, 7.11, 32.29], [-11.96, 8.69, 32.23], [-8.39, 5.69, 32.12], [-4.78, 6.09, 32.04], [-13.97, 7.48, 32.02], [-2.61, 8.97, 31.1], [-8.03, 10.24, 30.72], [-6.22, 8.88, 31.02], [-6.69, 3.57, 30.65], [-12.3, 10.24, 30.57], [-12.25, 4.37, 30.75], [-10.2, 10.9, 30.74], [-10.53, 5.94, 30.19], [-8.7, 4.42, 30.38], [-14.0, 5.85, 30.16]], "largest_force_eV_per_A": 0.037}, "notes_on_the_results": {"warnings": ["In the slab of Gd₂O₃, the elements' potentials have shifted from the bulk's by amounts that differ by 0.25 eV, and their mean places its edges."]}, "run_times": ["structure search with the learned potential PET-MAD and D3 (360 atoms): 1,110 s on 16 vCPUs (AMD EPYC).", "r²SCAN+rVV10 potentials and edges of a bulk crystal in our DFT code (20 atoms): 6 s on 16 vCPUs (AMD EPYC).", "HSE06 band edges of a bulk crystal in our DFT code (20 atoms): 18 s on 16 vCPUs (AMD EPYC).", "r²SCAN+rVV10 potentials and edges of a bulk crystal in our DFT code (40 atoms): 15 s on 16 vCPUs (AMD EPYC).", "HSE06 band edges of a bulk crystal in our DFT code (40 atoms): 206 s on 60 vCPUs (AMD EPYC).", "r²SCAN+rVV10 relaxation of a slab in our DFT code, 2 runs (360 atoms): 9,487 to 12,998 s each on 60 vCPUs (Intel Xeon).", "r²SCAN+rVV10 single point of a slab in our DFT code, 2 runs (360 atoms): 3,070 to 3,445 s each on 60 vCPUs (AMD EPYC, Intel Xeon).", "r²SCAN+rVV10 relaxation of a slab in our DFT code (160 atoms): 262 s on 16 vCPUs (AMD EPYC).", "r²SCAN+rVV10 single point of a slab in our DFT code (160 atoms): 148 s on 16 vCPUs (Intel Xeon).", "r²SCAN+rVV10 relaxation of a slab in our DFT code, 2 runs (200 atoms): 1,490 to 2,370 s each on 16 vCPUs (AMD EPYC).", "r²SCAN+rVV10 single point of a slab in our DFT code, 2 runs (200 atoms): 411 to 494 s each on 16 vCPUs (AMD EPYC)."]}